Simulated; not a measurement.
{"formula": "CH4FrN3", "space_group": "Pnma", "property": "effective masses", "method": {"name": "r²SCAN+rVV10 without spin–orbit coupling or phonons, as the bare bands' conductivity masses, averaged over each edge's carriers at 300 K", "program": "The DFT code and BoltzTraP2 26.3.1"}, "notes": ["A carrier's mass is the harmonic mean over directions.", "The distance to the next band is the least at one k-point, among the states within 0.1 eV of the edge.", "Coordinates of k are in the reciprocal axes of the conventional cell.", "The remaining notes are on the crystal's structure and ground state.", "Nearly all the compounds of Fr from which the hull is built are copies of like elements' compounds, so a missing competing phase is likelier than usual.", "The gap in r²SCAN+rVV10 is typically 20 to 30% too narrow, by our tests."], "caution": "Some of these results are doubtful; see the notes after them.", "values": {"electron_mass_mₑ": 0.7, "electron_masses_by_direction_mₑ": {"along b": 0.45, "along c": 0.78, "along a": 1.3}, "electron_density_of_states_mass_mₑ": 0.74, "effective_density_of_conduction_states_at_300_K_per_cm3": 1.6e+19, "conduction_bottom_at": "Γ", "distance_to_the_next_conduction_band_eV": 0.43, "hole_mass_mₑ": 3.1, "hole_masses_by_direction_mₑ": {"along a": 2.1, "along c": 3.9, "along b": 4.5}, "hole_density_of_states_mass_mₑ": 4.5, "effective_density_of_valence_states_at_300_K_per_cm3": 2.4e+20, "valence_top_at": "near k = (0, 0.25, 0)", "distance_to_the_next_valence_band_eV": 0.0}, "structure": {"cell": {"a": 7.154, "b": 7.262, "c": 7.911}, "sites": [["Fr", "4c", 0.0133, 0.25, 0.0829], ["C", "4c", 0.114, 0.25, 0.6319], ["N", "4c", 0.4725, 0.25, 0.9864], ["N", "8d", 0.1735, 0.0835, 0.6814], ["H", "8d", 0.0641, 0.6294, 0.5443], ["H", "8d", 0.2225, 0.6025, 0.268]], "relaxed_in": "r²SCAN+rVV10", "starting_structure": "a guess, made by putting other elements into another crystal's structure, with its cell estimated from like compounds, by learned potentials and a fit to DFT's volumes"}, "ground_state": {"method": "r²SCAN+rVV10", "program": "dft", "energy_above_hull_meV_per_atom": 0, "magnetic_order": "none"}, "notes_on_the_results": {"on_the_method": {"known_error": "We have no test on bands as narrow as its holes', whose masses depend strongly on the functional, and whose real carriers often hop as small polarons, while in our tests the electrons' masses of 12 semiconductors were 8% off HSE06's."}}, "run_times": {"this_property": ["r²SCAN+rVV10 single point with band energies, 6 runs (36 atoms, 36 k-points): from 28 s (bands at 35 k-points) to 88 s (bands at 320 k-points) on 16 vCPUs (Intel Xeon), summing to 6.0 min.", "BoltzTraP2, band interpolation and Boltzmann transport (36 atoms, 6 bands, 510 irreducible k-points): 9 s on 4 vCPUs (Intel Xeon).", "Together these used 96 vCPU-minutes."]}}